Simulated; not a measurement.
{"material": "amorphous Si₄₂Mg₂₆Al₂₅Ta₇ oxide", "family": "silicate, aluminate and oxynitride glasses", "design": {"Al": 25, "Mg": 26, "Sr": 0, "La": 0, "Y": 0, "Sc": 0, "Ta": 7, "Ti": 0, "nitrogen": 0}, "nominal_atomic_percent": {"Si": 15.85, "Mg": 9.81, "Al": 9.43, "Ta": 2.64, "O": 62.26}, "method": "One small cell of this glass, which a learned potential quenched from the melt. r²SCAN in the DFT code relaxed the atoms without spin, in a cell whose volume the potential had set, and HSE06 was run on the result. A gap lies between a cell's highest filled and lowest empty levels at Γ, so tail and defect states count. The formation energy is from the elements' crystals and O₂ and N₂ molecules, with no correction. The quench is many orders of magnitude faster than any real melt's, and the glass has no hydrogen or pores, so a deposited film may be denser or lighter. This composition may crystallise or unmix when it is really melted.", "check_against_measurements": "None of these values has been checked against measurements.", "atoms_in_the_cell": {"Al": 8, "Mg": 8, "O": 51, "Si": 13, "Ta": 2}, "shows_crystalline_order": false, "formation_energy_ev_per_atom": -2.957, "r2scan_gap_ev": 4.083, "hse06_gap_ev": 5.257, "relaxation": {"converged": true, "steps": 13, "energy_change_ev": -0.196, "largest_force_left_ev_per_angstrom": 0.024}, "structure_from_the_learned_potential": {"cubic_cell_side_angstrom": 10.248, "positions_angstrom": {"Al": [[0.207, 6.446, 5.176], [3.092, 5.35, 2.246], [1.927, 2.452, 1.56], [10.101, 8.937, 6.807], [6.847, 2.609, 6.445], [1.488, 0.491, 8.587], [10.001, 8.801, 3.624], [5.285, 4.334, 10.166]], "Mg": [[7.577, 6.612, 9.612], [3.781, 2.194, 7.228], [1.47, 4.216, 6.462], [9.646, 9.253, 0.429], [2.304, 4.915, 9.777], [4.435, 7.305, 9.298], [2.162, 0.015, 5.206], [5.001, 4.128, 4.922]], "O": [[3.095, 1.211, 8.832], [3.293, 8.511, 7.998], [8.432, 9.295, 3.129], [4.555, 5.796, 6.171], [0.124, 1.401, 9.099], [0.891, 2.712, 4.719], [5.114, 5.488, 8.755], [0.432, 1.857, 2.209], [5.344, 3.467, 6.982], [2.88, 1.232, 3.872], [7.816, 9.842, 0.29], [0.139, 4.022, 8.253], [2.748, 7.017, 2.997], [6.103, 7.844, 10.009], [6.551, 9.076, 4.851], [2.517, 3.65, 2.829], [8.761, 2.014, 4.035], [6.483, 0.911, 3.277], [2.515, 6.803, 9.485], [8.384, 9.131, 6.88], [6.026, 8.937, 2.116], [7.23, 3.113, 2.148], [8.873, 3.166, 0.029], [9.87, 5.108, 6.079], [2.991, 4.247, 7.872], [3.784, 0.461, 6.423], [8.212, 5.813, 8.041], [9.002, 5.035, 1.845], [0.647, 7.607, 7.688], [6.885, 4.886, 0.326], [1.48, 5.575, 1.343], [0.399, 0.141, 4.201], [1.355, 3.286, 0.104], [0.207, 8.198, 5.264], [0.413, 8.471, 2.006], [3.271, 1.489, 1.139], [6.575, 3.09, 4.729], [1.264, 9.265, 9.572], [3.574, 8.46, 5.406], [8.211, 3.308, 7.125], [5.133, 0.019, 10.19], [5.671, 8.864, 7.169], [3.232, 3.335, 5.469], [1.894, 5.904, 5.363], [1.076, 10.216, 6.96], [9.249, 7.232, 0.209], [6.738, 0.921, 6.54], [3.931, 4.928, 0.785], [4.413, 5.359, 3.596], [5.051, 2.667, 9.723], [9.83, 6.673, 3.573]], "Si": [[4.149, 9.206, 6.77], [4.475, 4.805, 7.457], [0.006, 2.929, 9.508], [6.943, 9.595, 6.372], [1.819, 7.99, 8.696], [4.189, 1.339, 10.101], [2.486, 2.709, 4.2], [6.883, 9.579, 3.334], [8.028, 4.029, 1.092], [9.025, 4.645, 7.404], [6.344, 9.278, 0.509], [0.038, 1.64, 3.741], [7.276, 2.274, 3.505]], "Ta": [[10.207, 6.553, 1.692], [3.446, 6.692, 4.671]]}}, "structure_relaxed_by_dft": {"cubic_cell_side_angstrom": 10.248, "positions_angstrom": {"Al": [[0.177, 6.4, 5.116], [3.124, 5.371, 2.258], [1.906, 2.465, 1.594], [10.118, 8.914, 6.699], [6.905, 2.64, 6.445], [1.492, 0.44, 8.535], [9.983, 8.99, 3.598], [5.285, 4.313, 10.165]], "Mg": [[7.542, 6.583, 9.654], [3.851, 2.209, 7.3], [1.494, 4.241, 6.471], [9.588, 9.119, 0.44], [2.254, 4.904, 9.793], [4.407, 7.302, 9.309], [2.25, 0.033, 5.178], [5.019, 4.185, 4.934]], "O": [[3.081, 1.176, 8.833], [3.299, 8.583, 8.048], [8.399, 9.414, 3.169], [4.54, 5.797, 6.18], [0.18, 1.459, 8.906], [0.933, 2.766, 4.784], [5.132, 5.495, 8.769], [0.414, 1.911, 2.281], [5.387, 3.494, 6.994], [2.885, 1.264, 3.841], [7.8, 9.786, 0.277], [0.13, 4.13, 8.351], [2.8, 7.081, 3.017], [6.055, 7.82, 10.073], [6.499, 9.078, 4.861], [2.522, 3.673, 2.849], [8.756, 2.035, 4.13], [6.448, 0.961, 3.357], [2.489, 6.767, 9.388], [8.405, 9.152, 6.824], [6.004, 8.984, 2.146], [7.261, 3.068, 2.142], [8.769, 2.953, 10.16], [9.912, 5.119, 6.138], [3.022, 4.222, 7.887], [3.823, 0.506, 6.417], [8.178, 5.851, 8.041], [9.187, 4.819, 1.594], [0.665, 7.572, 7.571], [6.904, 4.813, 0.322], [1.555, 5.656, 1.348], [0.431, 0.219, 4.266], [1.294, 3.278, 0.147], [0.125, 8.151, 5.123], [0.344, 8.401, 2.076], [3.249, 1.518, 1.143], [6.607, 3.173, 4.736], [1.182, 9.219, 9.513], [3.55, 8.497, 5.46], [8.271, 3.327, 7.133], [5.118, 0.02, 10.21], [5.689, 8.914, 7.215], [3.271, 3.359, 5.481], [1.899, 5.909, 5.322], [1.137, 10.143, 6.898], [9.211, 7.157, 0.274], [6.753, 0.952, 6.51], [3.93, 4.915, 0.785], [4.403, 5.395, 3.61], [5.009, 2.656, 9.688], [9.741, 6.308, 3.557]], "Si": [[4.162, 9.258, 6.814], [4.498, 4.815, 7.467], [10.233, 2.914, 9.486], [6.941, 9.614, 6.362], [1.792, 7.974, 8.627], [4.159, 1.323, 10.111], [2.514, 2.73, 4.214], [6.84, 9.633, 3.365], [8.053, 3.895, 1.009], [9.032, 4.695, 7.445], [6.325, 9.271, 0.531], [0.042, 1.723, 3.821], [7.285, 2.3, 3.543]], "Ta": [[10.185, 6.464, 1.746], [3.443, 6.738, 4.677]]}}, "run_times": ["a learned potential's quench at 7 K/ps in LAMMPS, 4 melts to a run, 4 runs (397 to 400 atoms): 2,793 to 4,945 s each on 4 vCPUs (AMD EPYC, Intel Xeon).", "a learned potential's quench of 6 small cells in LAMMPS (82 atoms): 318 s on 4 vCPUs (AMD EPYC).", "r²SCAN relaxation, 6 runs (80 to 82 atoms): 23 to 83 s each on 16 vCPUs (AMD EPYC, Intel Xeon).", "r²SCAN single point, 6 runs (80 to 82 atoms): 6 to 11 s each on 16 vCPUs (AMD EPYC, Intel Xeon).", "HSE06 single point, 6 runs (80 to 82 atoms): 13 to 26 s each on 16 vCPUs (AMD EPYC, Intel Xeon)."]}